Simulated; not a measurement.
{"reaction": "Rh(Me-amd)(CO)2 + NH2 → Rh(CH3NC(CH2)NCH3)(CO)2 + NH3", "what": "Abstraction in the gas: NH2 takes H from C.", "abbreviations": {"Me-amd": "N,N'-dimethylacetamidinate, C4H9N2"}, "about": "One reaction of two uncharged molecules in the gas. The first is a precursor for atomic layer or chemical vapour deposition, a fragment of one or the product of its earlier exchanges, and the other a co-reactant, etchant, by-product or radical that it may meet. Such reactions run where doses overlap, and are only analogues of those on a surface. The reaction was listed by rule, so the same pair may react faster in another way, and its molecules may never have been made. Each is taken as a monomer, though some, such as BH3 and many of Al's, dimerise. Formulas show which atoms are joined, and no multiple bonds.", "method": {"program": "PySCF 2.15.1, in Gaussian basis sets with density fitting. Elements beyond Kr have scalar-relativistic core potentials, and lighter ones no relativity.", "search": "The learned potential OrbMol-v2 searched each molecule's shapes, conformers and spins. It sought the path from random guesses with the bonds half made, and by drawing the free molecules together, and followed each saddle down on both sides. Isomers of one complex are taken to interconvert freely.", "structures": "The lowest few forms of each molecule and the lowest path's saddles were relaxed in ωB97X-D3(BJ), in def2-TZVP with def2-SVP on C and H. So were that path's intermediates, and the reactants' complex and the deepest one where the potential binds them by over 34 kJ/mol, in one whole spin. That functional also gave the harmonic vibrations (by finite differences), the dipoles, the Mayer bond orders and the Hirshfeld charges, whose free atoms are spherical, spin-restricted Hartree–Fock ones.", "energies": "Single points on those structures in def2-TZVPD, with no counterpoise correction. ωB97M-V is the main method, and each molecule has the spin that is lowest in it. Open shells are unrestricted, and so is a singlet saddle, pair's complex or molecule with a partly filled d shell, where ωB97X-D3(BJ) finds that lower. Those states were tested for stability only in that functional, from which the others start. The d⁰ molecules of Cr, Ru and Os were tested too, unless a doubt says otherwise, but are taken as open shells only where all four functionals prefer that by 8 kJ/mol or more, since exact exchange favours it. Other singlet molecules are restricted and untested. r²SCAN has no exact exchange, and usually puts barriers too low. Spin–orbit coupling is left out, but for the levels of free O, OH and halogen atoms, which are from separate first-order PBE0 runs in our DFT code.", "thermal_terms": "Ideal gases at 1 bar, of rigid rotors with unscaled harmonic vibrations, each in one conformer. The entropy of modes under about 100 cm⁻¹ is damped by Grimme's formula. All the methods share these terms.", "rates": "Transition-state theory from the free reactants over each saddle, with Eckart's tunnelling. That is in series with their meeting, as hard spheres 5 Å across, and with the products' parting, by detailed balance with such a meeting (or for a single product, with its falling apart at kT/h). They're forward rates, in the limit of high pressure, with any complex in a steady state. An error of 10 kJ/mol changes one eightfold at 300 °C. The shared entropies' error can be tenfold too, and isn't in the spread."}, "known_errors": ["Against measurements on small molecules, ωB97M-V missed three of our five marks. Its reaction enthalpies are off by 7 kJ/mol on average (8%) in 27 cases with no transition metal, which passed, and by 20 (24%) in 14 with one, which missed. Its 16 rates of abstraction are off threefold on average, which passed. Its 12 other rates are off twentyfold, and their changes between like cases by 106%, which missed. The worst are its only two of transition metals: Ti(NMe2)4 with NH3 is ten million times too slow, for no known reason, and Fe(CO)4 with H2, which changes spin, 20,000 times too fast. Its 20 activation energies are off by 7 kJ/mol (42%), which missed. In that order CCSD(T), which lacks that Ti case, is off by 6%, 16%, elevenfold, eightfold and 21%. Four more cases have no calculated rate. Nearly all the rates are of silanes and germanes, and none is of Mo, W, Ru, Rh or Ir, nor of an exchange between centres, a silylation, an addition to an oxo or a transfer of O.", "In 47 random cases with a rate, most of them small, a separate search from other random starts gave one over ten times higher in 1 (2%), by 300,000 times, and over ten times lower in 2.", "DFT refines only the potential's lowest saddle for a stage, unless that fails. "], "molecules": {"Rh(Me-amd)(CO)2": {"spin": "singlet", "reacting_bonds": ["C–H 1.10 Å, order 0.94"], "charges_e": ["Rh +0.22", "C -0.10"], "dipole_D": 3.68, "symmetry_number": 1}, "NH2": {"spin": "doublet", "dipole_D": 1.95, "symmetry_number": 2}, "Rh(CH3NC(CH2)NCH3)(CO)2": {"spin": "doublet", "charges_e": ["Rh +0.22"], "dipole_D": 3.53, "symmetry_number": 1}, "NH3": {"spin": "singlet", "reacting_bonds": ["N–H 1.01 Å, order 1.00"], "charges_e": ["N -0.33"], "dipole_D": 1.7, "symmetry_number": 3}}, "reaction_enthalpy_at_298_K_kJ_mol": {"ωB97M-V": -42.6, "PW6B95-D3(BJ)": -47.9, "PBE0-D3(BJ)": -47.2, "r²SCAN-D4": -52.4, "range": "9.8 kJ/mol, 21% of their mean size", "signs": "agree"}, "of_which_zero_point_kJ_mol": 4.3, "reaction_entropy_at_298_K_J_mol_K": -4.2, "ωB97M-V_reaction_free_energy_at_1_bar_kJ_mol": {"100 °C": -41.4, "200 °C": -41.6, "300 °C": -41.8, "400 °C": -42.2}, "paths": [{"whole_spin": "doublet", "tries": 224, "path": "The lowest found. A lower one may exist.", "stages": [{"saddle_between": "the reactants' complex and the products' complex, by descents on the potential, whose saddle is like this one", "imaginary_mode_cm-1": "1818i", "enthalpy_over_the_free_reactants_at_298_K_kJ_mol": {"ωB97M-V": 28.5, "PW6B95-D3(BJ)": 19.6, "PBE0-D3(BJ)": 12.2, "r²SCAN-D4": 3.4, "range": "25.1 kJ/mol, 158% of their mean size", "signs": "agree"}, "of_which_zero_point_kJ_mol": -1.1, "entropy_at_298_K_J_mol_K": -146.6, "parting": ["C–H 1.30 Å, order 0.57"], "forming": ["N–H 1.30 Å, order 0.49"], "charge_on_the_first_reactants_atoms_e": 0.02, "spin_on_them": 0.43, "structure_Å": "Rh 0.00 0.00 0.00; C -0.10 -3.20 -0.53; H -0.75 -3.08 -1.41; H -0.74 -3.50 0.32; H 0.59 -4.03 -0.75; N 0.60 -1.96 -0.30; C 1.48 -1.82 0.70; C 1.92 -2.92 1.59; H 1.09 -2.88 2.58; H 2.87 -2.75 2.10; H 1.83 -3.92 1.16; N 1.79 -0.54 0.88; C 2.53 -0.08 2.04; H 2.02 -0.32 3.00; H 2.66 1.01 1.98; H 3.54 -0.53 2.07; C -1.64 0.03 -0.90; O -2.64 0.00 -1.45; C -0.17 1.78 0.54; O -0.24 2.86 0.91; N 0.06 -2.78 3.37; H -0.43 -2.01 2.90; H -0.48 -3.61 3.10"}], "lowest_complexes_found": [{"what": "the reactants' complex", "enthalpy_over_the_free_reactants_at_298_K_kJ_mol": {"ωB97M-V": -16.5, "PW6B95-D3(BJ)": -15.2, "PBE0-D3(BJ)": -16.9, "r²SCAN-D4": -18.0, "range": "2.8 kJ/mol, 17% of their mean size", "signs": "agree"}, "entropy_at_298_K_J_mol_K": -115.4, "parting": ["C–H 1.10 Å, order 0.93"], "forming": ["N–H 2.71 Å, order 0.00"], "charge_on_the_first_reactants_atoms_e": 0.01, "spin_on_them": 0.01}]}], "rates": {"°C": [100, 200, 300, 400], "log10_rate_constant_cm3_per_molecule_and_s": {"ωB97M-V": [-17.1, -16.5, -16.0, -15.5], "PW6B95-D3(BJ)": [-16.0, -15.5, -15.2, -14.9], "PBE0-D3(BJ)": [-15.1, -14.8, -14.5, -14.3], "r²SCAN-D4": [-14.1, -14.0, -13.8, -13.7], "range": [3.0, 2.5, 2.2, 1.8]}, "ωB97M-V_log10_chance_per_collision": [-7.9, -7.3, -6.8, -6.4], "ωB97M-V_limited_at_300_°C_by": "a saddle", "ωB97M-V_tunnelling_factor_at_the_highest_saddle": [9.3, 3.9, 2.5, 1.9]}, "run_times": ["search over shapes, conformers and spins, with the learned potential OrbMol-v2, 4 runs (3 to 20 atoms): 9 to 133 s each on 4 vCPUs (AMD EPYC).", "ωB97X-D3(BJ) relaxations and vibrations, and single points in four functionals, in PySCF (20 atoms): 1,319 s on 16 vCPUs (AMD EPYC).", "ωB97X-D3(BJ) relaxations and vibrations, and single points in four functionals, in PySCF, 2 runs (3 to 4 atoms): 12 to 16 s each on 4 vCPUs (AMD EPYC).", "ωB97X-D3(BJ) relaxations and vibrations, and single points in four functionals, in PySCF (19 atoms): 3,974 s on 8 vCPUs (AMD EPYC).", "search for a reaction's path, with the learned potential OrbMol-v2, 2 runs (23 atoms): 661 to 881 s each on 16 vCPUs (AMD EPYC).", "ωB97X-D3(BJ) saddle search and vibrations, and single points in four functionals, in PySCF (23 atoms): 3,132 s on 16 vCPUs (AMD EPYC).", "ωB97X-D3(BJ) relaxation of a complex, its vibrations, and single points in four functionals, in PySCF (23 atoms): 4,585 s on 16 vCPUs (AMD EPYC)."]}